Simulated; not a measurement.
{"series": "incorporation of an adatom, as the strain changes (dopant: Sb; crystal: Si; face: (001)-2×1; cover: none)", "what_changes": "the strain", "about": "These values are gathered from the members' own records, and the series may have further members that aren't given here. A pair of members is compared in the methods that have both. The methods disagree on it if two put it in opposite orders, each by more than any stated margin, and it's otherwise too close to tell if one is within that margin. Signs are counted likewise. A percentage is null where the mean size is within the margin. Agreement between methods doesn't show that they're right.", "quantities": [{"quantity": "the incorporation energy, in eV", "methods_and_checks": ["Plane-wave PAW DFT on slabs in the DFT code, with no zero-point terms. A learned potential proposed the structures, r²SCAN+rVV10 converged them, and any other method is a single point on those. This sort of energy hasn't been checked against measurements. RPBE has no dispersion term, so can put a state that dispersion binds, as it does a large adsorbed molecule, far too high. The methods' agreement is therefore also counted without it."], "members": [{"member": "strained by −1.5% in its plane", "r²SCAN+rVV10": -0.34, "HSE06-D3(BJ)": -0.34, "rev-vdW-DF2": -0.28, "RPBE": -0.25}, {"member": "none", "r²SCAN+rVV10": -0.3, "HSE06-D3(BJ)": -0.34, "rev-vdW-DF2": -0.28, "RPBE": -0.1}, {"member": "strained by +1.5% in its plane", "r²SCAN+rVV10": -0.29, "HSE06-D3(BJ)": -0.31, "rev-vdW-DF2": -0.28, "RPBE": -0.11}], "agreement": {"margin": 0.03, "all methods but RPBE": {"on_each_member's_sign": {"agree": 3, "disagree": 0}, "on_each_pair's_order": {"agree": 0, "disagree": 0, "too_close_to_tell": 3}}, "all methods": {"on_each_member's_sign": {"agree": 3, "disagree": 0}, "on_each_pair's_order": {"agree": 0, "disagree": 0, "too_close_to_tell": 3}}, "HSE06-D3(BJ) against r²SCAN+rVV10": {"on_each_member's_sign": {"agree": 3, "disagree": 0}, "on_each_pair's_order": {"agree": 0, "disagree": 0, "too_close_to_tell": 3}, "mean_difference": -0.02, "mean_absolute_difference_as_percent_of_the_mean_size": 6.5, "mean_absolute_difference_in_changes_between_members_as_percent_of_their_mean_size": 80.0}, "rev-vdW-DF2 against r²SCAN+rVV10": {"on_each_member's_sign": {"agree": 3, "disagree": 0}, "on_each_pair's_order": {"agree": 0, "disagree": 0, "too_close_to_tell": 3}, "mean_difference": 0.03, "mean_absolute_difference_as_percent_of_the_mean_size": 9.7, "mean_absolute_difference_in_changes_between_members_as_percent_of_their_mean_size": 100.0}, "RPBE against r²SCAN+rVV10": {"on_each_member's_sign": {"agree": 3, "disagree": 0}, "on_each_pair's_order": {"agree": 2, "disagree": 0, "too_close_to_tell": 1}, "mean_difference": 0.157, "mean_absolute_difference_as_percent_of_the_mean_size": 50.5, "mean_absolute_difference_in_changes_between_members_as_percent_of_their_mean_size": 220.0}}}]}